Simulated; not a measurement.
{"series": "Reactions of Rh(EtCp)(chd) in the gas: exchange at Rh–EtCp", "what_changes": "the other molecule", "about": "These values are gathered from the members' own records, and the series may have further members that aren't given here. A pair of members is compared in the methods that have both. The methods disagree on it if two put it in opposite orders, each by more than any stated margin, and it's otherwise too close to tell if one is within that margin. Signs are counted likewise. A percentage is null where the mean size is within the margin. Agreement between methods doesn't show that they're right.", "quantities": [{"quantity": "the reaction's enthalpy at 298 K, in kJ/mol", "methods_and_checks": ["Single points in def2-TZVPD in PySCF, on ωB97X-D3(BJ) structures (or in a few cases ωB97X-V's) that the learned potential OrbMol-v2 proposed, with harmonic thermal terms. Each is one reaction of free molecules in the gas, which was listed by rule, and the pair may react faster in another way. Against measurements on small molecules, ωB97M-V missed three of our five marks. Its reaction enthalpies are off by 7 kJ/mol on average (8%) in 27 cases with no transition metal, which passed, and by 20 (24%) in 14 with one, which missed. Its 16 rates of abstraction are off threefold on average, which passed. Its 12 other rates are off twentyfold, and their changes between like cases by 106%, which missed. The worst are its only two of transition metals: Ti(NMe2)4 with NH3 is ten million times too slow, for no known reason, and Fe(CO)4 with H2, which changes spin, 20,000 times too fast. Its 20 activation energies are off by 7 kJ/mol (42%), which missed. In that order CCSD(T), which lacks that Ti case, is off by 6%, 16%, elevenfold, eightfold and 21%. Four more cases have no calculated rate. Nearly all the rates are of silanes and germanes, and none is of Mo, W, Ru, Rh or Ir, nor of an exchange between centres, a silylation, an addition to an oxo or a transfer of O."], "members": [{"member": "Rh(EtCp)(chd) + Al(CH3)3 → Rh(CH3)(chd) + Al(EtCp)(CH3)2 (EtCp is ethylcyclopentadienyl, C7H9) (chd is 1,3-cyclohexadiene, C6H8)", "ωB97M-V": 185.5, "PW6B95-D3(BJ)": 177.0, "PBE0-D3(BJ)": 182.2, "r²SCAN-D4": 181.3}, {"member": "Rh(EtCp)(chd) + AlCl3 → Rh(chd)Cl + Al(EtCp)Cl2 (EtCp is ethylcyclopentadienyl, C7H9) (chd is 1,3-cyclohexadiene, C6H8)", "note": "Its own record has doubts.", "ωB97M-V": 138.6, "PW6B95-D3(BJ)": 124.6, "PBE0-D3(BJ)": 127.4, "r²SCAN-D4": 129.5}, {"member": "Rh(EtCp)(chd) + AlH3 → RhH(chd) + AlH2(EtCp) (EtCp is ethylcyclopentadienyl, C7H9) (chd is 1,3-cyclohexadiene, C6H8)", "ωB97M-V": 149.2, "PW6B95-D3(BJ)": 143.1, "PBE0-D3(BJ)": 147.5, "r²SCAN-D4": 148.7}, {"member": "Rh(EtCp)(chd) + CH3OH → Rh(CH3O)(chd) + EtCpH (EtCp is ethylcyclopentadienyl, C7H9) (chd is 1,3-cyclohexadiene, C6H8)", "ωB97M-V": 182.3, "PW6B95-D3(BJ)": 177.5, "PBE0-D3(BJ)": 174.4, "r²SCAN-D4": 157.0}, {"member": "Rh(EtCp)(chd) + HBr → Rh(chd)Br + EtCpH (EtCp is ethylcyclopentadienyl, C7H9) (chd is 1,3-cyclohexadiene, C6H8)", "ωB97M-V": 73.4, "PW6B95-D3(BJ)": 69.3, "PBE0-D3(BJ)": 66.5, "r²SCAN-D4": 64.6}, {"member": "Rh(EtCp)(chd) + HCOOH → Rh(HCOO)(chd) + EtCpH (EtCp is ethylcyclopentadienyl, C7H9) (chd is 1,3-cyclohexadiene, C6H8)", "ωB97M-V": 95.0, "PW6B95-D3(BJ)": 98.0, "PBE0-D3(BJ)": 101.6, "r²SCAN-D4": 88.0}, {"member": "Rh(EtCp)(chd) + HCl → Rh(chd)Cl + EtCpH (EtCp is ethylcyclopentadienyl, C7H9) (chd is 1,3-cyclohexadiene, C6H8)", "ωB97M-V": 92.6, "PW6B95-D3(BJ)": 88.9, "PBE0-D3(BJ)": 86.5, "r²SCAN-D4": 81.5}, {"member": "Rh(EtCp)(chd) + HI → Rh(chd)I + EtCpH (EtCp is ethylcyclopentadienyl, C7H9) (chd is 1,3-cyclohexadiene, C6H8)", "ωB97M-V": 63.5, "PW6B95-D3(BJ)": 57.8, "PBE0-D3(BJ)": 54.1, "r²SCAN-D4": 54.8}, {"member": "Rh(EtCp)(chd) + N2H4 → Rh(NH2NH)(chd) + EtCpH (EtCp is ethylcyclopentadienyl, C7H9) (chd is 1,3-cyclohexadiene, C6H8)", "ωB97M-V": 150.4, "PW6B95-D3(BJ)": 149.1, "PBE0-D3(BJ)": 146.6, "r²SCAN-D4": 133.2}, {"member": "Rh(EtCp)(chd) + PH3 → Rh(PH2)(chd) + EtCpH (EtCp is ethylcyclopentadienyl, C7H9) (chd is 1,3-cyclohexadiene, C6H8)", "ωB97M-V": 179.2, "PW6B95-D3(BJ)": 171.8, "PBE0-D3(BJ)": 164.3, "r²SCAN-D4": 161.0}, {"member": "Rh(EtCp)(chd) + SiH4 → Rh(SiH3)(chd) + EtCpH (EtCp is ethylcyclopentadienyl, C7H9) (chd is 1,3-cyclohexadiene, C6H8)", "note": "Its own record has doubts.", "ωB97M-V": 195.9, "PW6B95-D3(BJ)": 195.3, "PBE0-D3(BJ)": 190.7, "r²SCAN-D4": 195.1}], "agreement": {"margin": 4.0, "all methods": {"on_each_member's_sign": {"agree": 11, "disagree": 0}, "on_each_pair's_order": {"agree": 50, "disagree": 1, "too_close_to_tell": 4}}, "PW6B95-D3(BJ) against ωB97M-V": {"on_each_member's_sign": {"agree": 11, "disagree": 0}, "on_each_pair's_order": {"agree": 51, "disagree": 0, "too_close_to_tell": 4}, "mean_difference": -4.84, "mean_absolute_difference_as_percent_of_the_mean_size": 3.9, "mean_absolute_difference_in_changes_between_members_as_percent_of_their_mean_size": 9.1}, "PBE0-D3(BJ) against ωB97M-V": {"on_each_member's_sign": {"agree": 11, "disagree": 0}, "on_each_pair's_order": {"agree": 51, "disagree": 0, "too_close_to_tell": 4}, "mean_difference": -5.8, "mean_absolute_difference_as_percent_of_the_mean_size": 5.1, "mean_absolute_difference_in_changes_between_members_as_percent_of_their_mean_size": 11.1}, "r²SCAN-D4 against ωB97M-V": {"on_each_member's_sign": {"agree": 11, "disagree": 0}, "on_each_pair's_order": {"agree": 50, "disagree": 0, "too_close_to_tell": 5}, "mean_difference": -10.1, "mean_absolute_difference_as_percent_of_the_mean_size": 7.4, "mean_absolute_difference_in_changes_between_members_as_percent_of_their_mean_size": 15.5}}}, {"quantity": "the enthalpy of the fastest path's highest saddle over the free reactants at 298 K, in kJ/mol", "methods_and_checks": ["Single points in def2-TZVPD in PySCF, on ωB97X-D3(BJ) structures (or in a few cases ωB97X-V's) that the learned potential OrbMol-v2 proposed, with harmonic thermal terms. Each is one reaction of free molecules in the gas, which was listed by rule, and the pair may react faster in another way. Against measurements on small molecules, ωB97M-V missed three of our five marks. Its reaction enthalpies are off by 7 kJ/mol on average (8%) in 27 cases with no transition metal, which passed, and by 20 (24%) in 14 with one, which missed. Its 16 rates of abstraction are off threefold on average, which passed. Its 12 other rates are off twentyfold, and their changes between like cases by 106%, which missed. The worst are its only two of transition metals: Ti(NMe2)4 with NH3 is ten million times too slow, for no known reason, and Fe(CO)4 with H2, which changes spin, 20,000 times too fast. Its 20 activation energies are off by 7 kJ/mol (42%), which missed. In that order CCSD(T), which lacks that Ti case, is off by 6%, 16%, elevenfold, eightfold and 21%. Four more cases have no calculated rate. Nearly all the rates are of silanes and germanes, and none is of Mo, W, Ru, Rh or Ir, nor of an exchange between centres, a silylation, an addition to an oxo or a transfer of O."], "members": [{"member": "Rh(EtCp)(chd) + Al(CH3)3 → Rh(CH3)(chd) + Al(EtCp)(CH3)2 (EtCp is ethylcyclopentadienyl, C7H9) (chd is 1,3-cyclohexadiene, C6H8)", "ωB97M-V": 55.1, "PW6B95-D3(BJ)": 44.4, "PBE0-D3(BJ)": 51.1, "r²SCAN-D4": 44.6}, {"member": "Rh(EtCp)(chd) + AlCl3 → Rh(chd)Cl + Al(EtCp)Cl2 (EtCp is ethylcyclopentadienyl, C7H9) (chd is 1,3-cyclohexadiene, C6H8)", "note": "Its own record has doubts.", "ωB97M-V": -19.3, "PW6B95-D3(BJ)": -22.9, "PBE0-D3(BJ)": -24.6, "r²SCAN-D4": -25.9}, {"member": "Rh(EtCp)(chd) + AlH3 → RhH(chd) + AlH2(EtCp) (EtCp is ethylcyclopentadienyl, C7H9) (chd is 1,3-cyclohexadiene, C6H8)", "ωB97M-V": 11.1, "PW6B95-D3(BJ)": 3.2, "PBE0-D3(BJ)": 2.7, "r²SCAN-D4": -0.4}, {"member": "Rh(EtCp)(chd) + CH3OH → Rh(CH3O)(chd) + EtCpH (EtCp is ethylcyclopentadienyl, C7H9) (chd is 1,3-cyclohexadiene, C6H8)", "ωB97M-V": 131.5, "PW6B95-D3(BJ)": 135.5, "PBE0-D3(BJ)": 124.3, "r²SCAN-D4": 101.7}, {"member": "Rh(EtCp)(chd) + HBr → Rh(chd)Br + EtCpH (EtCp is ethylcyclopentadienyl, C7H9) (chd is 1,3-cyclohexadiene, C6H8)", "ωB97M-V": 62.4, "PW6B95-D3(BJ)": 54.5, "PBE0-D3(BJ)": 44.7, "r²SCAN-D4": 36.8}, {"member": "Rh(EtCp)(chd) + HCOOH → Rh(HCOO)(chd) + EtCpH (EtCp is ethylcyclopentadienyl, C7H9) (chd is 1,3-cyclohexadiene, C6H8)", "ωB97M-V": 115.5, "PW6B95-D3(BJ)": 117.8, "PBE0-D3(BJ)": 105.6, "r²SCAN-D4": 84.6}, {"member": "Rh(EtCp)(chd) + HCl → Rh(chd)Cl + EtCpH (EtCp is ethylcyclopentadienyl, C7H9) (chd is 1,3-cyclohexadiene, C6H8)", "ωB97M-V": 85.6, "PW6B95-D3(BJ)": 79.3, "PBE0-D3(BJ)": 73.2, "r²SCAN-D4": 62.7}, {"member": "Rh(EtCp)(chd) + HI → Rh(chd)I + EtCpH (EtCp is ethylcyclopentadienyl, C7H9) (chd is 1,3-cyclohexadiene, C6H8)", "ωB97M-V": 55.7, "PW6B95-D3(BJ)": 44.9, "PBE0-D3(BJ)": 31.9, "r²SCAN-D4": 26.5}, {"member": "Rh(EtCp)(chd) + N2H4 → Rh(NH2NH)(chd) + EtCpH (EtCp is ethylcyclopentadienyl, C7H9) (chd is 1,3-cyclohexadiene, C6H8)", "ωB97M-V": 161.3, "PW6B95-D3(BJ)": 162.4, "PBE0-D3(BJ)": 148.6, "r²SCAN-D4": 129.4}, {"member": "Rh(EtCp)(chd) + PH3 → Rh(PH2)(chd) + EtCpH (EtCp is ethylcyclopentadienyl, C7H9) (chd is 1,3-cyclohexadiene, C6H8)", "ωB97M-V": 127.0, "PW6B95-D3(BJ)": 116.1, "PBE0-D3(BJ)": 91.4, "r²SCAN-D4": 81.7}, {"member": "Rh(EtCp)(chd) + SiH4 → Rh(SiH3)(chd) + EtCpH (EtCp is ethylcyclopentadienyl, C7H9) (chd is 1,3-cyclohexadiene, C6H8)", "note": "Its own record has doubts.", "ωB97M-V": 130.2, "PW6B95-D3(BJ)": 129.3, "PBE0-D3(BJ)": 116.6, "r²SCAN-D4": 111.4}], "agreement": {"margin": 4.0, "all methods": {"on_each_member's_sign": {"agree": 10, "disagree": 0, "too_close_to_tell": 1}, "on_each_pair's_order": {"agree": 50, "disagree": 3, "too_close_to_tell": 2}}, "PW6B95-D3(BJ) against ωB97M-V": {"on_each_member's_sign": {"agree": 10, "disagree": 0, "too_close_to_tell": 1}, "on_each_pair's_order": {"agree": 51, "disagree": 0, "too_close_to_tell": 4}, "mean_difference": -4.69, "mean_absolute_difference_as_percent_of_the_mean_size": 7.0, "mean_absolute_difference_in_changes_between_members_as_percent_of_their_mean_size": 10.0}, "PBE0-D3(BJ) against ωB97M-V": {"on_each_member's_sign": {"agree": 10, "disagree": 0, "too_close_to_tell": 1}, "on_each_pair's_order": {"agree": 50, "disagree": 2, "too_close_to_tell": 3}, "mean_difference": -13.7, "mean_absolute_difference_as_percent_of_the_mean_size": 15.8, "mean_absolute_difference_in_changes_between_members_as_percent_of_their_mean_size": 15.3}, "r²SCAN-D4 against ωB97M-V": {"on_each_member's_sign": {"agree": 10, "disagree": 0, "too_close_to_tell": 1}, "on_each_pair's_order": {"agree": 50, "disagree": 1, "too_close_to_tell": 4}, "mean_difference": -23.9, "mean_absolute_difference_as_percent_of_the_mean_size": 27.5, "mean_absolute_difference_in_changes_between_members_as_percent_of_their_mean_size": 20.2}}}]}